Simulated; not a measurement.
{"formula": "ScV4Mn5", "space_group": "P4/mmm", "property": "plasma frequency and Fermi velocity", "method": {"name": "r²SCAN", "program": "The DFT code and BoltzTraP2 26.3.1", "known_error": "In our tests on 28 metals, its plasma frequencies missed the measured ones by 13% in the median and were mostly too high, most of all in the magnets Fe and FeSn, at 1.7 and 2.6 times the measured."}, "notes": ["BoltzTraP2 interpolated the bands from 904 irreducible k-points. The sums over the Fermi surface are at 300 K, without spin–orbit coupling. The plasma frequency is Drude's, unscreened. All electrons are taken to have one mean free path λ, which isn't calculated. Correlations that make electrons heavier are left out.", "These are the figures of the magnetic order that is given, and can change much with that order.", "The remaining notes are on the crystal's structure and ground state.", "r²SCAN can give a metal moments that are too large, or that the real one lacks, and can choose the wrong order.", "r²SCAN's large moments on V or Mn made several metals' volumes over 5% too large in our tests."], "structure": {"cell": {"a": 3.043, "c": 15.765}, "sites": [["Sc", "1a", 0, 0, 0], ["V", "2g", 0, 0, 0.2146], ["V", "2g", 0, 0, 0.4056], ["Mn", "1d", 0.5, 0.5, 0.5], ["Mn", "2h", 0.5, 0.5, 0.1301], ["Mn", "2h", 0.5, 0.5, 0.3127]], "relaxed_in": "r²SCAN", "starting_structure": "a guess, made by putting other elements into a known structure and scaling its cell"}, "values": {"plasma_frequency_eV": 4.05, "rms_fermi_velocity_1e5_m_per_s": 3.35, "resistivity_times_mean_free_path_1e-16_ohm_m2": 13.4, "lowest_plasma_frequency_eV": 2.19, "highest_plasma_frequency_eV": 4.71, "resistivity_times_mean_free_path_along_best_axis_1e-16_ohm_m2": 10.0, "resistivity_times_mean_free_path_along_worst_axis_1e-16_ohm_m2": 40.5, "spin_polarisation_of_current_percent": 71}, "ground_state": {"method": "r²SCAN", "program": "dft", "energy_above_hull_meV_per_atom": 25, "magnetic_order": "ferrimagnetic"}, "notes_on_the_results": {"notes": ["The plasma frequency is 4.71 eV in the ab plane and 2.19 along c, with a root mean square of 4.05.", "The resistivity times λ is 10.0 × 10⁻¹⁶ Ω m² in the ab plane and 40.5 along c, with a harmonic mean of 13.4.", "The mean plasma frequency is 3.75 eV for the majority spin and 1.53 eV for the minority spin, which add in squares. In these sums the two spins have 0.27 and 0.55 states per eV and atom, with root-mean-square velocities of 5.39 and 1.55 × 10⁵ m/s. With one relaxation time, the current's spin polarisation is 71%, in favour of the majority spin."]}, "run_times": {"this_property": ["r²SCAN single point with band energies, 8 runs (10 atoms, 576 k-points, spin-polarised): from 19 s (bands at 63 k-points) to 31 s (bands at 320 k-points) on 16 vCPUs (AMD EPYC), summing to 3.5 min.", "BoltzTraP2, band interpolation and Boltzmann transport, 4 runs (10 atoms, 24 bands): from 9 s (144 irreducible k-points) to 15 s (904 irreducible k-points) on 4 vCPUs (AMD EPYC), summing to 49 s.", "Together these used 58 vCPU-minutes."]}}